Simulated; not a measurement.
{"material": "Fm-3m TaC(100) on Pnma SnS(100)", "family": "metals on semiconductors and insulators", "design": {"substrate": "SnS", "film": "TaC", "fit": 1}, "method": "One abrupt interface between two stoichiometric slabs in vacuum, at 0 K, with the film strained to the substrate. Indices are on the axes of each space group's standard setting. Each crystal was relaxed beforehand in r²SCAN+rVV10 in VASP. The learned potential PET-MAD ranked its faces and endings, and with D3 chose the arrangement, and but for magnetic metals and some other magnets set the film's thinning and inner displacements and each slab's far face, which DFT holds as they are. r²SCAN+rVV10 in our DFT code (PAW, 480 eV, dipole correction) relaxed up to 6 Å on each side of the interface, and the same atoms of each slab alone, for up to three pairs of endings. The values are those of the pair with the highest work of separation less the cost of its two cuts, which is the potential's less what the bare slabs gain in DFT. Band edges are those of the unstrained bulk crystals in HSE06, plus any spin–orbit shift, lined up by the atoms' potentials in each slab's middle, and followed to the interface along any field there. The spin–orbit shifts of SnS are from r²SCAN in VASP.", "check_against_measurements": {"summary": "The barriers were compared with published measurements on 249 pairs, whatever face was measured and with a pair's two barriers related by its measured gap, and were 0.45 eV off for electrons and 0.53 for holes (root mean square), with the largest misses on wide gaps. Their differences between two substrates under one metal beat predicting none, though for electrons only narrowly without the gaps of over 5 eV, but those between two metals on one substrate didn't: they were 0.44 eV off against 0.38, though 70% of those measured at 0.2 eV or more had the right sign. The works were compared with those of 62 pairs, mostly from liquid drops on ceramics or glass and then raised by 28% (the median by which the solid metals' calculated surface energies exceed their liquids' measured surface tensions), and were 0.76 J/m² too high on average, most of all on nitrides, SiC and diamond, and their differences were worse than predicting none (1.04 against 0.54 J/m²). The dipole is unchecked. Where two metals' barriers were calculated to differ by 0.65 eV or more, the measured difference was typically a third of that, so a ranking of metals is the calculation's, and may not hold in real contacts. The 25 electron barriers that were calculated at 0.6 eV or less, with 1.5 eV or more for holes, were 0.5 eV too low on average. About a fifth of the library was added after this comparison: most of its magnets, ordered alloys and semimetals, every crystal of over 24 atoms, and those with Pr, Nd or a noble gas. Eleven electron barriers with those metals, seven of them Cr's, were then 0.77 eV off, or 0.43 without Cr on BN, which was 2.2 eV too low. Three more were stopped unfinished.", "properties": {"electron barrier": {"bar": "missed, with an error in a change of substrate of 0.63 eV, against a bar of 0.40 and 1.31 for predicting no change", "least_change_taken_as_resolved": "0.65 eV"}, "hole barrier": {"bar": "missed, with an error in a change of substrate of 0.80 eV, against a bar of 0.40 and 1.71 for predicting no change", "least_change_taken_as_resolved": "0.8 eV"}}, "failed": {"a barrier's change between two metals on one substrate": "an error of 0.44 eV, against a bar of 0.40 and 0.38 for predicting no change", "work of separation": "an error in a change of 1.04 J/m², against a bar of 0.45 and 0.54 for predicting no change"}}, "known_limit": "Against measurements of liquid metals on crystals with a gap, this method's works of separation did worse than predicting no change. They are those of ideal, clean faces, and can be many times the measured ones, above all on diamond, SiC and nitrides.", "warnings": ["Nothing tests how far the two crystals would react in time, or whether this interface could be grown. Other faces, endings or oxygen contents can give very different values."], "caution": "Some of these results are doubtful; see the notes after them.", "substrate": {"formula": "SnS", "space_group": "Pnma", "lattice_lengths_A": [11.164, 3.962, 4.426], "face": "(100)", "cells_in_the_ending": 1, "outer_planes_before_relaxing": "Sn, S at 0.3 Å, S at 2.6 Å, Sn at 2.9 Å", "on_the_relaxed_bare_face": "each element's outermost atom lies at a depth of 0.0 Å for Sn and 0.4 Å for S", "hse06_gap_eV": 1.13, "r2scan_rvv10_gap_without_spin_orbit_coupling_eV": 1.05, "spin_orbit_coupling_included": true, "bare_ionisation_energy_eV": 4.7, "bare_electron_affinity_eV": 3.57}, "film": {"formula": "TaC", "space_group": "Fm-3m", "lattice_lengths_A": [4.455, 4.455, 4.455], "face": "(100)", "cells_in_the_ending": 1, "outer_planes_before_relaxing": "TaC, TaC at 2.2 Å", "on_the_relaxed_bare_face": "each element's outermost atom lies at a depth of 0.0 Å for C and 0.2 Å for Ta", "note": "The lattice lengths are the unstrained crystal's, and the bare levels the strained film's.", "bare_work_function_eV": 3.7}, "fit": "10 cells of TaC(100) on 6 of SnS(100), with [010] along [021], in 105.2 Å² and 216 atoms; the film is strained by +4.8% and +1.1% in the plane and −0.7% along its normal", "values": {"electron_barrier_eV": -0.01, "hole_barrier_eV": 1.14, "work_of_separation_J_per_m2": 0.73, "shortest_distance_across_A": 2.59, "interface_dipole_eV": 0.14}, "standard_errors": {"electron_barrier_eV": 0.2, "hole_barrier_eV": 0.2, "interface_dipole_eV": 0.2}, "definitions": {"electron_barrier_eV": "The substrate's conduction edge less the Fermi level.", "hole_barrier_eV": "The Fermi level less the substrate's valence edge.", "work_of_separation_J_per_m2": "The energy to part the interface into two relaxed slabs, with the film still strained.", "shortest_distance_across_A": "The shortest distance between an atom of the substrate and one of the film.", "interface_dipole_eV": "How far joining raises the film's levels against the substrate's, from where a common vacuum level puts them.", "standard_errors": "Rough allowances for tied endings, a field in a slab, charge in r²SCAN's bands or a semimetal's gap on the k-mesh. They aren't statistical, and leave out the method's own error."}, "search": ["the learned potential PET-MAD, with D3's dispersion, relaxed 32 placings, and has a work of separation of 0.67 J/m² for this one", "SnS ends, before relaxing and in one cell of its face, in Sn, S at 0.3 Å, S at 2.6 Å, Sn at 2.9 Å", "TaC ends, before relaxing and in one cell of its face, in TaC, TaC at 2.2 Å"], "other_endings": [], "bonding": "shortest distance across 2.59 Å (C–Sn, the film's atom first); contacts within 1.17 times their covalent radii and 0.7 Å of both atoms' shortest: Ta–S 2.9 per nm² at 2.73–3.09 Å, Ta–Sn 4.8 per nm² at 2.93–3.20 Å", "structure": {"cell_A": [[7.924, 4.426, 0.0], [-7.924, 8.852, 0.0], [0.0, 0.0, 48.0]], "symbols": "Sn S S Sn Sn S S Sn Sn S S Sn Sn S S Sn Sn S S Sn Sn S S Sn Sn S S Sn Sn S S Sn Sn S S Sn Sn S S Sn Sn S S Sn Sn S S Sn Sn S S Sn Sn S S Sn Sn S S Sn Sn S S Sn Sn S S Sn Sn S S Sn Sn S S Sn Sn S S Sn Sn S S Sn Sn S S Sn Sn S S Sn Sn S S Sn Ta C Ta C Ta C Ta C Ta C Ta C Ta C Ta C Ta C Ta C Ta C Ta C Ta C Ta C Ta C Ta C Ta C Ta C Ta C Ta C Ta C Ta C Ta C Ta C Ta C Ta C Ta C Ta C Ta C Ta C Ta C Ta C Ta C Ta C Ta C Ta C Ta C Ta C Ta C Ta C Ta C Ta C Ta C Ta C Ta C Ta C Ta C Ta C Ta C Ta C Ta C Ta C Ta C Ta C Ta C Ta C Ta C Ta C Ta C Ta C", "substrate_atoms": 96, "positions_from_the_learned_potential_A": [[-1.0, 8.39, 7.23], [-2.98, 6.66, 7.6], [-1.0, 8.86, 9.8], [-2.98, 6.16, 10.14], [-0.99, 7.2, 12.84], [-2.97, 4.5, 13.19], [-0.99, 6.71, 15.43], [-2.97, 4.98, 15.78], [-0.99, 8.3, 18.42], [-2.97, 6.57, 18.77], [-0.99, 8.78, 21.01], [-2.97, 6.08, 21.36], [-0.84, 7.17, 24.16], [-2.9, 4.59, 24.16], [-0.78, 6.68, 26.73], [-2.82, 4.63, 27.11], [6.93, 3.97, 7.23], [-2.98, 11.09, 7.6], [6.93, 4.43, 9.8], [-2.98, 10.59, 10.14], [-0.99, 11.62, 12.84], [-2.97, 8.92, 13.19], [-0.99, 11.13, 15.43], [-2.97, 9.41, 15.78], [-0.99, 12.72, 18.42], [-2.97, 11.0, 18.77], [6.93, 4.36, 21.01], [-2.97, 10.51, 21.36], [-1.02, 11.65, 23.94], [-2.88, 8.88, 24.48], [-1.24, 11.52, 26.56], [-3.01, 9.66, 26.88], [2.97, 3.97, 7.23], [0.99, 2.23, 7.6], [2.96, 4.43, 9.8], [0.98, 1.74, 10.14], [2.97, 2.77, 12.84], [-6.93, 8.92, 13.19], [2.97, 2.28, 15.43], [0.99, 0.56, 15.78], [2.97, 3.87, 18.42], [0.99, 2.14, 18.77], [2.97, 4.36, 21.01], [0.99, 1.66, 21.36], [2.94, 2.81, 23.87], [-6.91, 8.85, 24.35], [2.89, 2.27, 26.4], [-7.01, 9.34, 26.88], [2.97, 8.39, 7.23], [0.99, 6.66, 7.6], [2.96, 8.86, 9.8], [0.98, 6.16, 10.14], [2.97, 7.2, 12.84], [0.99, 4.5, 13.19], [2.97, 6.71, 15.43], [0.99, 4.98, 15.78], [2.97, 8.3, 18.42], [0.99, 6.57, 18.77], [2.97, 8.78, 21.01], [0.99, 6.08, 21.36], [2.99, 7.5, 23.68], [1.04, 4.55, 24.42], [2.91, 7.31, 27.03], [1.28, 5.23, 27.02], [-4.96, 8.39, 7.23], [0.99, 11.09, 7.6], [-4.96, 8.86, 9.8], [0.98, 10.59, 10.14], [-4.95, 7.2, 12.84], [0.99, 8.92, 13.19], [-4.95, 6.71, 15.43], [0.99, 9.41, 15.78], [-4.95, 8.3, 18.42], [0.99, 11.0, 18.77], [-4.95, 8.78, 21.01], [0.99, 10.51, 21.36], [-4.86, 7.11, 24.25], [1.03, 9.06, 24.32], [-4.75, 6.62, 26.96], [1.19, 9.32, 27.16], [-1.0, 3.97, 7.23], [4.95, 6.66, 7.6], [-1.0, 4.43, 9.8], [4.94, 6.16, 10.14], [-0.99, 2.77, 12.84], [4.95, 4.5, 13.19], [-0.99, 2.28, 15.43], [4.95, 4.98, 15.78], [-0.99, 3.87, 18.42], [4.95, 6.57, 18.77], [-0.99, 4.36, 21.01], [4.95, 6.08, 21.36], [-0.99, 2.87, 24.04], [4.9, 4.57, 24.15], [-1.19, 2.15, 26.86], [4.88, 4.7, 26.77], [1.77, 9.6, 40.56], [-4.17, 6.28, 40.77], [2.96, 7.61, 38.45], [1.77, 9.6, 38.52], [1.77, 9.6, 36.29], [-0.21, 8.49, 36.29], [2.97, 7.59, 34.07], [1.77, 9.6, 34.08], [1.86, 9.51, 31.88], [2.96, 7.6, 31.82], [3.03, 7.47, 29.64], [1.75, 9.63, 29.62], [-5.36, 8.28, 40.56], [-3.38, 9.38, 40.77], [-4.17, 6.28, 38.45], [-5.36, 8.27, 38.52], [-5.36, 8.27, 36.29], [0.58, 11.59, 36.29], [-4.19, 6.3, 34.07], [-5.37, 8.27, 34.11], [-5.31, 8.26, 31.94], [-4.18, 6.27, 31.83], [-4.29, 6.39, 29.7], [-5.38, 8.3, 29.68], [-2.19, 7.39, 40.56], [-0.21, 8.49, 40.77], [-1.0, 5.4, 38.45], [-2.19, 7.39, 38.52], [-2.19, 7.39, 36.29], [-4.17, 6.28, 36.29], [-1.01, 5.39, 34.07], [-2.19, 7.38, 34.1], [-2.26, 7.4, 31.92], [-1.01, 5.41, 31.85], [-1.02, 5.5, 29.8], [-2.19, 7.4, 29.65], [-1.4, 10.49, 40.56], [0.58, 11.59, 40.77], [-0.21, 8.49, 38.45], [-1.4, 10.48, 38.52], [-1.4, 10.49, 36.29], [-3.38, 9.38, 36.29], [-0.19, 8.48, 34.07], [-1.4, 10.48, 34.11], [-1.43, 10.47, 31.95], [-0.2, 8.5, 31.87], [-0.22, 8.53, 29.82], [-1.38, 10.5, 29.68], [7.32, 4.73, 40.56], [1.37, 1.41, 40.77], [0.58, 11.59, 38.45], [7.32, 4.73, 38.52], [7.32, 4.73, 36.29], [5.33, 3.63, 36.29], [0.56, 11.61, 34.08], [7.31, 4.74, 34.11], [7.27, 4.81, 31.93], [0.57, 11.6, 31.88], [0.5, 11.65, 29.85], [7.33, 4.72, 29.65], [0.19, 3.41, 40.56], [2.17, 4.51, 40.77], [1.37, 1.41, 38.45], [0.18, 3.4, 38.52], [0.18, 3.4, 36.29], [-1.8, 2.3, 36.29], [1.38, 1.39, 34.08], [0.19, 3.4, 34.1], [0.16, 3.4, 31.92], [1.38, 1.4, 31.88], [1.44, 1.37, 29.84], [0.22, 3.39, 29.64], [3.36, 2.52, 40.56], [5.34, 3.63, 40.77], [-3.38, 9.38, 38.45], [3.35, 2.52, 38.52], [3.35, 2.52, 36.29], [1.37, 1.41, 36.29], [-3.36, 9.37, 34.09], [3.35, 2.53, 34.11], [3.38, 2.49, 31.95], [-3.38, 9.39, 31.88], [-3.31, 9.38, 29.79], [3.36, 2.52, 29.65], [4.15, 5.62, 40.56], [-1.8, 2.3, 40.77], [5.33, 3.62, 38.45], [4.15, 5.62, 38.52], [4.15, 5.62, 36.29], [2.16, 4.51, 36.29], [5.34, 3.64, 34.08], [4.15, 5.61, 34.1], [4.15, 5.7, 31.89], [5.33, 3.64, 31.87], [5.3, 3.65, 29.83], [4.17, 5.59, 29.62], [-2.98, 4.29, 40.56], [-1.0, 5.4, 40.77], [-1.8, 2.3, 38.45], [-2.99, 4.29, 38.52], [-2.99, 4.29, 36.29], [2.96, 7.61, 36.29], [-1.78, 2.3, 34.07], [-2.99, 4.29, 34.07], [-3.03, 4.26, 31.82], [-1.8, 2.33, 31.82], [-1.64, 2.28, 29.7], [-2.96, 4.29, 29.53], [0.98, 6.5, 40.56], [2.96, 7.61, 40.77], [2.17, 4.51, 38.45], [0.98, 6.5, 38.52], [0.98, 6.5, 36.29], [-1.0, 5.4, 36.29], [2.13, 4.55, 34.08], [0.97, 6.51, 34.1], [1.03, 6.52, 31.91], [2.17, 4.5, 31.87], [2.14, 4.42, 29.81], [0.97, 6.5, 29.64]], "relaxed_positions_A": [[-1.0, 8.39, 7.23], [-2.98, 6.66, 7.6], [-1.0, 8.86, 9.8], [-2.98, 6.16, 10.14], [-0.99, 7.2, 12.84], [-2.97, 4.5, 13.19], [-0.99, 6.71, 15.43], [-2.97, 4.98, 15.78], [-0.99, 8.3, 18.42], [-2.97, 6.57, 18.77], [-0.99, 8.78, 21.01], [-2.97, 6.08, 21.36], [-0.92, 7.08, 24.12], [-2.94, 4.57, 24.19], [-0.84, 6.52, 26.69], [-2.92, 4.65, 27.07], [6.93, 3.97, 7.23], [-2.98, 11.09, 7.6], [6.93, 4.43, 9.8], [-2.98, 10.59, 10.14], [-0.99, 11.62, 12.84], [-2.97, 8.92, 13.19], [-0.99, 11.13, 15.43], [-2.97, 9.41, 15.78], [-0.99, 12.72, 18.42], [-2.97, 11.0, 18.77], [6.93, 4.36, 21.01], [-2.97, 10.51, 21.36], [-0.99, 11.67, 23.94], [-2.9, 8.79, 24.55], [-1.12, 11.43, 26.53], [-2.98, 9.68, 26.93], [2.97, 3.97, 7.23], [0.99, 2.23, 7.6], [2.96, 4.43, 9.8], [0.98, 1.74, 10.14], [2.97, 2.77, 12.84], [-6.93, 8.92, 13.19], [2.97, 2.28, 15.43], [0.99, 0.56, 15.78], [2.97, 3.87, 18.42], [0.99, 2.14, 18.77], [2.97, 4.36, 21.01], [0.99, 1.66, 21.36], [2.97, 2.86, 23.79], [-6.89, 8.88, 24.37], [2.98, 2.34, 26.32], [-6.89, 9.49, 26.88], [2.97, 8.39, 7.23], [0.99, 6.66, 7.6], [2.96, 8.86, 9.8], [0.98, 6.16, 10.14], [2.97, 7.2, 12.84], [0.99, 4.5, 13.19], [2.97, 6.71, 15.43], [0.99, 4.98, 15.78], [2.97, 8.3, 18.42], [0.99, 6.57, 18.77], [2.97, 8.78, 21.01], [0.99, 6.08, 21.36], [2.99, 7.43, 23.76], [1.03, 4.53, 24.41], [2.86, 7.23, 27.02], [1.25, 5.13, 27.02], [-4.96, 8.39, 7.23], [0.99, 11.09, 7.6], [-4.96, 8.86, 9.8], [0.98, 10.59, 10.14], [-4.95, 7.2, 12.84], [0.99, 8.92, 13.19], [-4.95, 6.71, 15.43], [0.99, 9.41, 15.78], [-4.95, 8.3, 18.42], [0.99, 11.0, 18.77], [-4.95, 8.78, 21.01], [0.99, 10.51, 21.36], [-4.91, 7.06, 24.27], [0.98, 8.99, 24.36], [-4.96, 6.54, 26.9], [1.05, 9.17, 27.05], [-1.0, 3.97, 7.23], [4.95, 6.66, 7.6], [-1.0, 4.43, 9.8], [4.94, 6.16, 10.14], [-0.99, 2.77, 12.84], [4.95, 4.5, 13.19], [-0.99, 2.28, 15.43], [4.95, 4.98, 15.78], [-0.99, 3.87, 18.42], [4.95, 6.57, 18.77], [-0.99, 4.36, 21.01], [4.95, 6.08, 21.36], [-0.99, 2.83, 24.07], [4.93, 4.59, 24.2], [-1.14, 2.2, 26.76], [5.02, 4.66, 26.84], [1.73, 9.59, 40.63], [-4.21, 6.27, 40.83], [2.92, 7.6, 38.51], [1.73, 9.59, 38.58], [1.73, 9.59, 36.36], [-0.25, 8.49, 36.36], [2.96, 7.58, 34.11], [1.73, 9.6, 34.15], [1.79, 9.49, 31.93], [2.93, 7.59, 31.9], [3.02, 7.44, 29.74], [1.7, 9.66, 29.72], [-5.4, 8.27, 40.63], [-3.42, 9.37, 40.83], [-4.22, 6.27, 38.51], [-5.4, 8.26, 38.58], [-5.4, 8.26, 36.36], [0.54, 11.58, 36.36], [-4.26, 6.28, 34.11], [-5.41, 8.26, 34.16], [-5.33, 8.33, 31.97], [-4.23, 6.28, 31.91], [-4.37, 6.38, 29.8], [-5.42, 8.27, 29.73], [-2.23, 7.38, 40.63], [-0.25, 8.49, 40.83], [-1.05, 5.39, 38.51], [-2.23, 7.38, 38.58], [-2.23, 7.38, 36.36], [-4.22, 6.27, 36.36], [-1.07, 5.39, 34.11], [-2.23, 7.36, 34.15], [-2.3, 7.47, 31.95], [-1.06, 5.41, 31.91], [-1.1, 5.5, 29.86], [-2.24, 7.38, 29.71], [-1.44, 10.48, 40.63], [0.54, 11.58, 40.83], [-0.25, 8.48, 38.51], [-1.44, 10.48, 38.58], [-1.44, 10.48, 36.36], [-3.42, 9.37, 36.36], [-0.2, 8.46, 34.1], [-1.44, 10.48, 34.17], [-1.49, 10.4, 31.98], [-0.25, 8.49, 31.93], [-0.21, 8.53, 29.85], [-1.43, 10.49, 29.73], [7.28, 4.73, 40.63], [1.33, 1.4, 40.83], [0.54, 11.58, 38.51], [7.28, 4.72, 38.58], [7.27, 4.72, 36.36], [5.29, 3.62, 36.36], [0.49, 11.62, 34.12], [7.27, 4.72, 34.16], [7.26, 4.79, 31.97], [0.52, 11.59, 31.94], [0.44, 11.63, 29.91], [7.26, 4.71, 29.7], [0.15, 3.4, 40.63], [2.13, 4.5, 40.83], [1.33, 1.4, 38.51], [0.14, 3.39, 38.58], [0.14, 3.4, 36.36], [-1.84, 2.29, 36.36], [1.33, 1.38, 34.12], [0.14, 3.41, 34.16], [0.15, 3.34, 31.96], [1.34, 1.39, 31.94], [1.38, 1.32, 29.87], [0.15, 3.4, 29.71], [3.32, 2.51, 40.63], [5.3, 3.62, 40.83], [-3.42, 9.37, 38.51], [3.31, 2.51, 38.58], [3.31, 2.51, 36.36], [1.33, 1.4, 36.36], [-3.38, 9.35, 34.14], [3.31, 2.52, 34.16], [3.35, 2.41, 31.97], [-3.42, 9.38, 31.96], [-3.34, 9.38, 29.82], [3.31, 2.53, 29.72], [4.11, 5.61, 40.63], [-1.84, 2.29, 40.83], [5.29, 3.62, 38.51], [4.11, 5.61, 38.58], [4.11, 5.61, 36.36], [2.12, 4.5, 36.36], [5.28, 3.65, 34.13], [4.1, 5.6, 34.15], [4.09, 5.69, 31.94], [5.29, 3.63, 31.94], [5.26, 3.67, 29.87], [4.1, 5.58, 29.71], [-3.02, 4.28, 40.63], [-1.04, 5.39, 40.83], [-1.84, 2.29, 38.51], [-3.03, 4.28, 38.58], [-3.03, 4.28, 36.36], [2.92, 7.6, 36.36], [-1.78, 2.27, 34.1], [-3.02, 4.28, 34.13], [-3.07, 4.22, 31.9], [-1.84, 2.3, 31.9], [-1.69, 2.28, 29.8], [-3.01, 4.26, 29.63], [0.94, 6.5, 40.63], [2.92, 7.6, 40.83], [2.12, 4.5, 38.51], [0.94, 6.49, 38.58], [0.94, 6.49, 36.36], [-1.05, 5.39, 36.36], [2.06, 4.54, 34.13], [0.94, 6.49, 34.15], [0.99, 6.56, 31.93], [2.12, 4.49, 31.94], [2.06, 4.4, 29.85], [0.91, 6.49, 29.71]], "largest_force_eV_per_A": 0.072}, "notes_on_the_results": {"warnings": ["The Fermi level has reached r²SCAN's own conduction band, whose carriers hold it back, so the barriers are less sure. The edges are read just behind the relaxed atoms.", "A negative barrier's size isn't reliable, since the edges were corrected after the charge had settled, and the k-mesh misses the band's extremum. It means that there is little or no barrier, and that the other is about the gap.", "The comparison with measurements had no search of the whole zone, and took every spin–orbit shift from r²SCAN, so it doesn't test how the edges of SnS are found here."]}, "run_times": ["structure search with the learned potential PET-MAD and D3 (216 atoms): 308 s on 16 vCPUs (AMD EPYC).", "r²SCAN+rVV10 potentials and edges of a bulk crystal in our DFT code (8 atoms): 8 s on 16 vCPUs (Intel Xeon).", "HSE06 band edges of a bulk crystal in our DFT code (8 atoms): 20 s on 16 vCPUs (Intel Xeon).", "r²SCAN+rVV10 relaxation of a slab in our DFT code, 3 runs (96 to 216 atoms): 90 to 1,202 s each on 16 vCPUs (Intel Xeon).", "r²SCAN+rVV10 single point of a slab in our DFT code (216 atoms): 515 s on 60 vCPUs (Intel Xeon).", "r²SCAN+rVV10 single point of a slab in our DFT code, 2 runs (96 to 120 atoms): 66 to 172 s each on 16 vCPUs (Intel Xeon).", "HSE06 band edges of SnS, at listed points and over the zone, in our DFT code (8 atoms): 13 s on 16 vCPUs (AMD EPYC)."]}